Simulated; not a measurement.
{"series": "Selective deposition: each precursor on a layer of aniline on bare TiN(100)", "what_changes": "the precursor", "about": "These values are gathered from the members' own records, and the series may have further members that aren't given here. A pair of members is compared in the methods that have both. The methods disagree on it if two put it in opposite orders, each by more than any stated margin, and it's otherwise too close to tell if one is within that margin. Signs are counted likewise. A percentage is null where the mean size is within the margin. Agreement between methods doesn't show that they're right.", "quantities": [{"quantity": "the whole precursor's adsorption energy on the full layer, in eV", "methods_and_checks": ["Plane-wave PAW DFT on slabs in the DFT code. Learned potentials proposed the structures, r²SCAN+rVV10 converged them, and any other method is a single point on those. Energies have no zero-point terms. Each member has the fastest of its searched reactions, by transition-state theory at 250 °C and 10 Pa, so the sort can change along the series. A product can fall back until its by-product leaves, or until a further step uses it up, which is assumed to take a second. An H atom that splits off an arriving molecule on a metal is assumed not to return. The layer is one packing in a small periodic cell, on an ideal slab, and a missing molecule repeats in every cell. A real layer has a range of gaps, and boundaries and dirt, and can spread aside to make room. A co-reactant can also change it, as by hydrolysing a silane's remaining ligands. So these numbers don't say whether a real film grows. No barrier in a layer has been checked against a measurement. Forty cases on layers were searched again, from another seed and with twice the effort. In r²SCAN+rVV10, 76 bound states moved by 0.06 eV on average (5% of the binding), and three were lower by 0.2 to 0.9 eV. 126 reactions' tops moved by 0.15 eV (13% of their mean distance from the gas's level): 12 were lower by 0.2 to 1.3 eV, and 14 higher by 0.2 to 1.0. So the fastest rate at 250 °C moved over a hundredfold on 17 of 75 faces. Both searches share their potentials and their rules for sites, and can miss the same path. These are calculated steps on ideal slabs, and no forecast of whether or where a film grows, even where the methods agree. A rule that we built on such steps called 22 of 50 published cases of selective deposition rightly (44%), where always saying “no selectivity” gets 25."], "members": [{"member": "AlHMe₂ [hydridodimethylaluminium]", "r²SCAN+rVV10": -0.59, "rev-vdW-DF2": -0.46, "optB88-vdW": -0.6}, {"member": "AlH₃(NMe₃) [trihydrido(trimethylamine)aluminium]", "r²SCAN+rVV10": -0.34, "rev-vdW-DF2": -0.3, "optB88-vdW": -0.45}, {"member": "Co(CO)₃(NO) [tricarbonyl(nitrosyl)cobalt]", "r²SCAN+rVV10": -0.31, "rev-vdW-DF2": -0.24, "optB88-vdW": -0.39}, {"member": "Co(iPr-amd)₂ [bis(N,N'-diisopropylacetamidinato)cobalt]", "r²SCAN+rVV10": -0.75, "rev-vdW-DF2": -0.68, "optB88-vdW": -1.03}, {"member": "GaCl₃ [gallium trichloride]", "r²SCAN+rVV10": -0.96, "rev-vdW-DF2": -0.77, "optB88-vdW": -0.94}, {"member": "GaMe₃ [trimethylgallium]", "r²SCAN+rVV10": -0.5, "optB88-vdW": -0.55}, {"member": "Hf(NMe₂)₄ [tetrakis(dimethylamido)hafnium]", "r²SCAN+rVV10": -0.69, "rev-vdW-DF2": -0.58, "optB88-vdW": -0.86}, {"member": "HfCl₄ [hafnium tetrachloride]", "rev-vdW-DF2": -0.25, "optB88-vdW": -0.43}, {"member": "InCp [(cyclopentadienyl)indium]", "r²SCAN+rVV10": -0.29, "rev-vdW-DF2": -0.26}, {"member": "InMe₃ [trimethylindium]", "r²SCAN+rVV10": -0.58, "rev-vdW-DF2": -0.44, "optB88-vdW": -0.61}, {"member": "LaCp₃ [tris(cyclopentadienyl)lanthanum]", "r²SCAN+rVV10": -0.82, "rev-vdW-DF2": -0.7, "optB88-vdW": -0.99}, {"member": "Mn(iPr-amd)₂ [bis(N,N'-diisopropylacetamidinato)manganese]", "r²SCAN+rVV10": -0.72, "rev-vdW-DF2": -0.62, "optB88-vdW": -0.99}, {"member": "Mo(C₆H₆)₂ [bis(benzene)molybdenum]", "r²SCAN+rVV10": -0.61, "rev-vdW-DF2": -0.54, "optB88-vdW": -0.73}, {"member": "Mo(MeCp)(CO)₂(NO) [dicarbonyl(methylcyclopentadienyl)(nitrosyl)molybdenum]", "r²SCAN+rVV10": -0.52, "rev-vdW-DF2": -0.43, "optB88-vdW": -0.62}, {"member": "Mo(NMe₂)₄ [tetrakis(dimethylamido)molybdenum]", "r²SCAN+rVV10": -0.66, "rev-vdW-DF2": -0.62, "optB88-vdW": -0.87}, {"member": "Mo(PhEt)₂ [bis(ethylbenzene)molybdenum]", "r²SCAN+rVV10": -0.69, "rev-vdW-DF2": -0.64, "optB88-vdW": -0.91}, {"member": "Mo(cht)(CO)₃ [tricarbonyl(cycloheptatriene)molybdenum]", "r²SCAN+rVV10": -0.52, "rev-vdW-DF2": -0.44, "optB88-vdW": -0.64}, {"member": "MoCl₅ [molybdenum pentachloride]", "note": "It binds more strongly beyond a barrier to its entry. It's held by a transfer of charge, with no bond, and so this depends on its coverage.", "r²SCAN+rVV10": -1.22, "rev-vdW-DF2": -0.95, "optB88-vdW": -1.17}, {"member": "MoCp₂H₂ [bis(cyclopentadienyl)dihydridomolybdenum]", "r²SCAN+rVV10": -0.54, "rev-vdW-DF2": -0.47, "optB88-vdW": -0.65}, {"member": "MoF₆ [molybdenum hexafluoride]", "note": "It binds more strongly beyond a barrier to its entry. It's held by a transfer of charge, with no bond, and so this depends on its coverage.", "r²SCAN+rVV10": -1.12, "rev-vdW-DF2": -0.9, "optB88-vdW": -1.11}, {"member": "MoOCl₄ [tetrachlorooxomolybdenum]", "note": "It's held by a transfer of charge, with no bond, and so this depends on its coverage.", "r²SCAN+rVV10": -1.44, "rev-vdW-DF2": -1.13, "optB88-vdW": -1.37}, {"member": "MoOF₄ [tetrafluorooxomolybdenum]", "note": "It's held by a transfer of charge, with no bond, and so this depends on its coverage.", "r²SCAN+rVV10": -0.88, "rev-vdW-DF2": -0.72, "optB88-vdW": -0.89}, {"member": "MoO₂(acac)₂ [bis(acetylacetonato)dioxomolybdenum]", "r²SCAN+rVV10": -0.68, "rev-vdW-DF2": -0.58, "optB88-vdW": -0.86}, {"member": "MoO₂Br₂ [dibromodioxomolybdenum]", "note": "It binds more strongly beyond a barrier to its entry.", "r²SCAN+rVV10": -0.44, "optB88-vdW": -0.51}, {"member": "MoO₂Cl₂ [dichlorodioxomolybdenum]", "note": "It binds more strongly beyond a barrier to its entry.", "r²SCAN+rVV10": -0.41, "rev-vdW-DF2": -0.35, "optB88-vdW": -0.48}, {"member": "NiCp₂ [bis(cyclopentadienyl)nickel]", "r²SCAN+rVV10": -0.49, "rev-vdW-DF2": -0.43, "optB88-vdW": -0.61}, {"member": "Ru(EtCp)(NC₄H₄) [(ethylcyclopentadienyl)(pyrrolyl)ruthenium]", "r²SCAN+rVV10": -0.62, "rev-vdW-DF2": -0.53, "optB88-vdW": -0.76}, {"member": "Ru(acac)₂(CO)₂ [bis(acetylacetonato)dicarbonylruthenium]", "r²SCAN+rVV10": -0.63, "rev-vdW-DF2": -0.53, "optB88-vdW": -0.8}, {"member": "RuCpEt(CO)₂ [dicarbonyl(cyclopentadienyl)(ethyl)ruthenium]", "r²SCAN+rVV10": -0.5, "rev-vdW-DF2": -0.41, "optB88-vdW": -0.61}, {"member": "RuCp₂ [bis(cyclopentadienyl)ruthenium]", "r²SCAN+rVV10": -0.56, "rev-vdW-DF2": -0.48, "optB88-vdW": -0.66}, {"member": "SiH₂I₂ [diiodosilane]", "r²SCAN+rVV10": -0.36, "rev-vdW-DF2": -0.32, "optB88-vdW": -0.46}, {"member": "SiH₃(NSi₂H₆) [trisilylamine]", "r²SCAN+rVV10": -0.34, "rev-vdW-DF2": -0.31, "optB88-vdW": -0.47}, {"member": "TiBr₄ [titanium tetrabromide]", "r²SCAN+rVV10": -0.47, "rev-vdW-DF2": -0.4, "optB88-vdW": -0.57}, {"member": "TiCl₄ [titanium tetrachloride]", "r²SCAN+rVV10": -0.43, "optB88-vdW": -0.53}, {"member": "TiI₄ [titanium tetraiodide]", "r²SCAN+rVV10": -0.53, "rev-vdW-DF2": -0.45, "optB88-vdW": -0.64}, {"member": "W(CO)₆ [hexacarbonyltungsten]", "r²SCAN+rVV10": -0.32, "rev-vdW-DF2": -0.24, "optB88-vdW": -0.42}, {"member": "WF₆ [tungsten hexafluoride]", "r²SCAN+rVV10": -0.57, "rev-vdW-DF2": -0.48, "optB88-vdW": -0.65}, {"member": "WOCl₄ [tetrachlorooxotungsten]", "note": "It's held by a transfer of charge, with no bond, and so this depends on its coverage.", "r²SCAN+rVV10": -0.97, "rev-vdW-DF2": -0.79, "optB88-vdW": -1.01}, {"member": "Y(MeCp)₃ [tris(methylcyclopentadienyl)yttrium]", "r²SCAN+rVV10": -0.55, "rev-vdW-DF2": -0.47, "optB88-vdW": -0.76}, {"member": "ZnEt₂ [diethylzinc]", "r²SCAN+rVV10": -0.51, "optB88-vdW": -0.56}, {"member": "Zr(NMe₂)₄ [tetrakis(dimethylamido)zirconium]", "r²SCAN+rVV10": -0.69, "rev-vdW-DF2": -0.58, "optB88-vdW": -0.86}, {"member": "ZrCl₄ [zirconium tetrachloride]", "r²SCAN+rVV10": -0.42, "rev-vdW-DF2": -0.28, "optB88-vdW": -0.47}, {"member": "ZrCp(NMe₂)₃ [(cyclopentadienyl)tris(dimethylamido)zirconium]", "r²SCAN+rVV10": -0.6, "rev-vdW-DF2": -0.52, "optB88-vdW": -0.79}]}, {"quantity": "the energy of the fastest reaction's top on the full layer, from the reactants, in eV"}, {"quantity": "the whole precursor's adsorption energy on the layer with one molecule missing, in eV", "methods_and_checks": ["Plane-wave PAW DFT on slabs in the DFT code. Learned potentials proposed the structures, r²SCAN+rVV10 converged them, and any other method is a single point on those. Energies have no zero-point terms. Each member has the fastest of its searched reactions, by transition-state theory at 250 °C and 10 Pa, so the sort can change along the series. A product can fall back until its by-product leaves, or until a further step uses it up, which is assumed to take a second. An H atom that splits off an arriving molecule on a metal is assumed not to return. The layer is one packing in a small periodic cell, on an ideal slab, and a missing molecule repeats in every cell. A real layer has a range of gaps, and boundaries and dirt, and can spread aside to make room. A co-reactant can also change it, as by hydrolysing a silane's remaining ligands. So these numbers don't say whether a real film grows. No barrier in a layer has been checked against a measurement. Forty cases on layers were searched again, from another seed and with twice the effort. In r²SCAN+rVV10, 76 bound states moved by 0.06 eV on average (5% of the binding), and three were lower by 0.2 to 0.9 eV. 126 reactions' tops moved by 0.15 eV (13% of their mean distance from the gas's level): 12 were lower by 0.2 to 1.3 eV, and 14 higher by 0.2 to 1.0. So the fastest rate at 250 °C moved over a hundredfold on 17 of 75 faces. Both searches share their potentials and their rules for sites, and can miss the same path. These are calculated steps on ideal slabs, and no forecast of whether or where a film grows, even where the methods agree. A rule that we built on such steps called 22 of 50 published cases of selective deposition rightly (44%), where always saying “no selectivity” gets 25."], "members": [{"member": "AlHMe₂ [hydridodimethylaluminium]", "rev-vdW-DF2": -1.69, "optB88-vdW": -1.83}, {"member": "Co(CO)₃(NO) [tricarbonyl(nitrosyl)cobalt]", "note": "It binds more strongly beyond a barrier to its entry.", "r²SCAN+rVV10": -0.53, "rev-vdW-DF2": -0.36, "optB88-vdW": -0.6}, {"member": "Co(iPr-amd)₂ [bis(N,N'-diisopropylacetamidinato)cobalt]", "r²SCAN+rVV10": -0.84, "rev-vdW-DF2": -0.68, "optB88-vdW": -1.07}, {"member": "GaCl₃ [gallium trichloride]", "r²SCAN+rVV10": -1.79, "rev-vdW-DF2": -1.53, "optB88-vdW": -1.75}, {"member": "GaMe₃ [trimethylgallium]", "r²SCAN+rVV10": -0.82, "rev-vdW-DF2": -0.67, "optB88-vdW": -0.91}, {"member": "Hf(NMe₂)₄ [tetrakis(dimethylamido)hafnium]", "r²SCAN+rVV10": -0.7, "rev-vdW-DF2": -0.59, "optB88-vdW": -0.9}, {"member": "HfCl₄ [hafnium tetrachloride]", "r²SCAN+rVV10": -0.74, "rev-vdW-DF2": -0.53, "optB88-vdW": -0.74}, {"member": "InCp [(cyclopentadienyl)indium]", "r²SCAN+rVV10": -0.52, "rev-vdW-DF2": -0.45, "optB88-vdW": -0.64}, {"member": "InMe₃ [trimethylindium]", "r²SCAN+rVV10": -1.02, "rev-vdW-DF2": -0.81, "optB88-vdW": -1.06}, {"member": "LaCp₃ [tris(cyclopentadienyl)lanthanum]", "r²SCAN+rVV10": -0.96, "optB88-vdW": -1.21}, {"member": "Mn(iPr-amd)₂ [bis(N,N'-diisopropylacetamidinato)manganese]", "r²SCAN+rVV10": -0.92, "rev-vdW-DF2": -0.79, "optB88-vdW": -1.19}, {"member": "Mo(C₆H₆)₂ [bis(benzene)molybdenum]", "rev-vdW-DF2": -0.62, "optB88-vdW": -0.98}, {"member": "Mo(MeCp)(CO)₂(NO) [dicarbonyl(methylcyclopentadienyl)(nitrosyl)molybdenum]", "r²SCAN+rVV10": -0.74, "rev-vdW-DF2": -0.66, "optB88-vdW": -0.94}, {"member": "Mo(NMe₂)₄ [tetrakis(dimethylamido)molybdenum]", "r²SCAN+rVV10": -0.77, "rev-vdW-DF2": -0.68, "optB88-vdW": -1.07}, {"member": "Mo(PhEt)₂ [bis(ethylbenzene)molybdenum]", "r²SCAN+rVV10": -0.82, "rev-vdW-DF2": -0.75, "optB88-vdW": -1.12}, {"member": "Mo(cht)(CO)₃ [tricarbonyl(cycloheptatriene)molybdenum]", "r²SCAN+rVV10": -0.84, "rev-vdW-DF2": -0.71, "optB88-vdW": -1.02}, {"member": "MoCl₅ [molybdenum pentachloride]", "note": "It's held by a transfer of charge, with no bond, and so this depends on its coverage.", "r²SCAN+rVV10": -1.65, "rev-vdW-DF2": -1.14, "optB88-vdW": -1.42}, {"member": "MoCp₂H₂ [bis(cyclopentadienyl)dihydridomolybdenum]", "r²SCAN+rVV10": -0.52, "rev-vdW-DF2": -0.39, "optB88-vdW": -0.71}, {"member": "MoF₆ [molybdenum hexafluoride]", "note": "It binds more strongly beyond a barrier to its entry. It's held by a transfer of charge, with no bond, and so this depends on its coverage.", "r²SCAN+rVV10": -1.53, "rev-vdW-DF2": -1.09, "optB88-vdW": -1.36}, {"member": "MoOCl₄ [tetrachlorooxomolybdenum]", "r²SCAN+rVV10": -4.21, "rev-vdW-DF2": -3.58}, {"member": "MoOF₄ [tetrafluorooxomolybdenum]", "r²SCAN+rVV10": -3.77, "rev-vdW-DF2": -2.75, "optB88-vdW": -3.18}, {"member": "MoO₂(acac)₂ [bis(acetylacetonato)dioxomolybdenum]", "note": "It binds more strongly beyond a barrier to its entry.", "r²SCAN+rVV10": -0.91, "rev-vdW-DF2": -0.76, "optB88-vdW": -1.13}, {"member": "MoO₂Br₂ [dibromodioxomolybdenum]", "r²SCAN+rVV10": -3.92, "rev-vdW-DF2": -3.39, "optB88-vdW": -3.67}, {"member": "MoO₂Cl₂ [dichlorodioxomolybdenum]", "r²SCAN+rVV10": -3.96, "rev-vdW-DF2": -3.45, "optB88-vdW": -3.73}, {"member": "NiCp₂ [bis(cyclopentadienyl)nickel]", "r²SCAN+rVV10": -0.69, "rev-vdW-DF2": -0.61}, {"member": "Ru(EtCp)(NC₄H₄) [(ethylcyclopentadienyl)(pyrrolyl)ruthenium]", "r²SCAN+rVV10": -0.62, "rev-vdW-DF2": -0.53, "optB88-vdW": -0.76}, {"member": "Ru(acac)₂(CO)₂ [bis(acetylacetonato)dicarbonylruthenium]", "r²SCAN+rVV10": -0.86, "rev-vdW-DF2": -0.64, "optB88-vdW": -1.05}, {"member": "RuCpEt(CO)₂ [dicarbonyl(cyclopentadienyl)(ethyl)ruthenium]", "r²SCAN+rVV10": -0.88, "rev-vdW-DF2": -0.57, "optB88-vdW": -1.0}, {"member": "RuCp₂ [bis(cyclopentadienyl)ruthenium]", "r²SCAN+rVV10": -1.36, "rev-vdW-DF2": -1.14, "optB88-vdW": -1.5}, {"member": "SiH₂I₂ [diiodosilane]", "r²SCAN+rVV10": -0.77, "rev-vdW-DF2": -0.69, "optB88-vdW": -0.9}, {"member": "SiH₃(NSi₂H₆) [trisilylamine]", "r²SCAN+rVV10": -1.21, "rev-vdW-DF2": -1.02, "optB88-vdW": -1.13}, {"member": "TiBr₄ [titanium tetrabromide]", "r²SCAN+rVV10": -0.66, "rev-vdW-DF2": -0.54, "optB88-vdW": -0.76}, {"member": "TiCl₄ [titanium tetrachloride]", "r²SCAN+rVV10": -2.74, "rev-vdW-DF2": -2.37, "optB88-vdW": -2.59}, {"member": "TiI₄ [titanium tetraiodide]", "r²SCAN+rVV10": -0.72, "rev-vdW-DF2": -0.6, "optB88-vdW": -0.84}, {"member": "W(CO)₆ [hexacarbonyltungsten]", "r²SCAN+rVV10": -0.64, "rev-vdW-DF2": -0.49, "optB88-vdW": -0.76}, {"member": "WF₆ [tungsten hexafluoride]", "note": "It binds more strongly beyond a barrier to its entry. It's held by a transfer of charge, with no bond, and so this depends on its coverage.", "r²SCAN+rVV10": -0.74, "rev-vdW-DF2": -0.61, "optB88-vdW": -0.81}, {"member": "WOCl₄ [tetrachlorooxotungsten]", "r²SCAN+rVV10": -3.56, "rev-vdW-DF2": -3.03, "optB88-vdW": -3.31}, {"member": "Y(MeCp)₃ [tris(methylcyclopentadienyl)yttrium]", "r²SCAN+rVV10": -0.81, "rev-vdW-DF2": -0.66, "optB88-vdW": -1.03}, {"member": "ZnEt₂ [diethylzinc]", "r²SCAN+rVV10": -1.01, "rev-vdW-DF2": -0.72, "optB88-vdW": -0.96}, {"member": "Zr(NMe₂)₄ [tetrakis(dimethylamido)zirconium]", "r²SCAN+rVV10": -0.77, "rev-vdW-DF2": -0.66, "optB88-vdW": -0.99}, {"member": "ZrCl₄ [zirconium tetrachloride]", "r²SCAN+rVV10": -1.54, "rev-vdW-DF2": -1.24, "optB88-vdW": -1.45}, {"member": "ZrCp(NMe₂)₃ [(cyclopentadienyl)tris(dimethylamido)zirconium]", "rev-vdW-DF2": -0.71, "optB88-vdW": -1.04}]}, {"quantity": "the energy of the fastest reaction's top on the layer with one molecule missing, from the reactants, in eV"}]}